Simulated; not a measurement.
{"property": "segregation of a dopant, solute or vacancy to a planar fault", "host": "Ti", "host_structure": "hcp", "fault": "I2 stacking fault on (0 0 0 1)", "guest": "interstitial H", "series": ["Interstitials at the I2 stacking fault on (0 0 0 1) in hcp Ti"], "definition": "A segregation energy is that of the cell with the guest at a site, less that with it at the reference, 11.6 Å from the fault's middle. A negative one means that the fault binds the guest.", "method": "r²SCAN, with plane waves and PAW, in a fixed periodic cell of 120 sites, in which the faults lie 23 Å apart and the guest 10.2 Å from its images. The learned potential PET-MAD, which knows no charge, relaxed 12 starts, in the empty spheres near the fault and far from it. r²SCAN relaxed every atom from 6 starts, among them the potential's lowest forms, keeping each start's symmetry. The plane waves faded out smoothly about a cutoff of 510 eV, with Gaussian smearing of 0.2 eV, and energies are taken to zero width. It was relaxed on 3×3×1 k-points, and its energy is on 6×6×2. The DFT code's search for lower electronic states ran on each final structure, on the coarser mesh, and included magnetic ones. PBEsol and RPBE repeated the main sites as single points on r²SCAN's structures, at 480 and 480 eV. The structures were scaled by 0.989 for PBEsol and 1.011 for RPBE, which brings the pure host to that functional's own volume. There is no spin–orbit coupling, and no vibration or temperature. Neighbours are listed out to 3.51 Å, or to 1.22 times the nearest one's distance if that is more.", "known_errors": "These segregation energies haven't been checked against measurements. Wider or longer cells, or denser k-meshes, moved the energies of ten substitutional solutes in nonmagnetic elemental metals by 0.005 eV (5%) on average, and at most by 0.02. Larger cells weren't tried in compounds. A search with three times the starts and no symmetry changed one of 13 cases drawn at random, none of them an interstitial, by over 0.01 eV. That was Ni in TiN, by 0.06, which can leave its site in several directions. A metal's expansion is an estimate, corrected by the finer mesh's stress and a guessed stiffness, and can differ by 0.05 Å from its relaxed structure's.", "segregation_energy_on_the_lowest_site_found_in_the_fault's_own_layers_eV": {"r2SCAN": -0.276, "PBEsol": -0.255, "RPBE": -0.244}, "agreement": "The methods agree on the sign. They span 0.032, or 12% of their mean size.", "sites": [{"height_ang": 0.0, "segregation_energy_eV": {"r2SCAN": -0.276, "PBEsol": -0.255, "RPBE": -0.244}, "r2SCAN": {"neighbours_ang": "6 Ti at 2.085", "segregation_on_the_coarser_mesh_eV": -0.276}}, {"height_ang": -0.59, "segregation_energy_eV": {"r2SCAN": -0.134}, "r2SCAN": {"neighbours_ang": "1 Ti at 1.838, 3 Ti at 1.849, 3 Ti at 3.388, 4 Ti at 3.438, 5 Ti at 3.443", "segregation_on_the_coarser_mesh_eV": -0.138}}, {"height_ang": -2.33, "segregation_energy_eV": {"r2SCAN": -0.17}, "r2SCAN": {"neighbours_ang": "3 Ti at 2.075, 3 Ti at 2.097", "segregation_on_the_coarser_mesh_eV": -0.17}}, {"height_ang": -4.68, "segregation_energy_eV": {"r2SCAN": -0.035}, "r2SCAN": {"neighbours_ang": "3 Ti at 2.084, 3 Ti at 2.091", "segregation_on_the_coarser_mesh_eV": -0.035}}, {"height_ang": -8.62, "segregation_energy_eV": {"r2SCAN": 0.067}, "r2SCAN": {"neighbours_ang": "3 Ti at 1.835, 1 Ti at 1.904, 1 Ti at 2.840, 3 Ti at 3.417, 6 Ti at 3.489", "segregation_on_the_coarser_mesh_eV": 0.063}}, {"height_ang": 11.64, "role": "the reference", "stands_at_eV": 0.0, "r2SCAN": {"neighbours_ang": "6 Ti at 2.084"}}], "relaxation_volume_at_the_reference_from_the_cell's_pressure_r2SCAN_ang3": 1.5, "clean_fault_r2SCAN": {"energy_mJ_per_m2": 343, "expansion_along_the_normal_ang": 0.08, "volume_for_each_site_ang3": 17.38}, "perfect_crystal_r2SCAN": {"space_group": "P6_3/mmc (194)", "unstrained_cell_to_which_the_indices_refer": {"a_ang": 2.936, "b_ang": 2.936, "c_ang": 4.639, "alpha": 90.0, "beta": 90.0, "gamma": 120.0}, "bulk_modulus_at_fixed_shape_and_sites_GPa": 117}, "structures_r2SCAN": {"about": "The atoms are those nearest the guest, in Å from it, with z along the fault's normal.", "cell_ang": [[8.808, -5.085, 0.0], [0.0, 10.17, 0.0], [-1.468, -0.848, 23.278]], "at_a_height_of_0.0_ang": ["H 0.000 0.000 0.000", "Ti -1.481 -0.855 1.190", "Ti 1.481 0.855 -1.190", "Ti -1.484 0.855 -1.190", "Ti 0.001 1.712 1.190", "Ti -0.001 -1.712 -1.190", "Ti 1.484 -0.855 1.190", "Ti -0.001 -0.001 -3.531", "Ti 0.001 0.001 3.531", "Ti 2.943 -1.701 -1.179", "Ti 0.002 -3.399 1.179", "Ti -0.002 3.399 -1.179", "Ti -2.943 1.701 1.179", "Ti -2.946 -1.701 -1.180", "Ti 2.946 1.701 1.180", "Ti 1.467 2.541 -3.516", "Ti 2.934 0.000 -3.516", "Ti -1.467 -2.541 3.516", "Ti -2.934 0.000 3.516", "Ti 1.468 2.543 3.516", "Ti 2.937 0.000 3.516", "Ti -1.468 -2.543 -3.516", "Ti 1.466 -2.544 -3.516", "Ti 1.470 -2.541 3.516", "Ti -2.937 0.000 -3.516", "Ti -1.470 2.541 -3.516", "Ti -1.466 2.544 3.516", "Ti 4.401 0.849 -1.177", "Ti -2.936 -3.387 1.177", "Ti 2.936 3.387 -1.177"], "at_the_reference": ["H 0.000 0.000 0.000", "Ti -1.502 -0.867 1.156", "Ti 1.502 0.867 -1.156", "Ti 0.000 1.734 1.155", "Ti 1.502 -0.867 1.155", "Ti 0.000 -1.734 -1.155", "Ti -1.502 0.867 -1.155", "Ti 2.950 1.703 1.169", "Ti -2.950 -1.703 -1.169", "Ti 0.000 -3.407 1.169", "Ti 2.950 -1.703 -1.169", "Ti -2.950 1.703 1.169", "Ti 0.000 3.407 -1.169", "Ti 1.467 0.847 3.479", "Ti -1.467 -0.847 -3.479", "Ti -0.001 -1.695 3.479", "Ti 1.468 -0.847 -3.479", "Ti -1.468 0.847 3.479", "Ti 0.001 1.695 -3.479", "Ti 2.934 3.388 -1.165", "Ti 4.401 0.847 -1.165", "Ti -2.934 -3.388 1.165", "Ti -1.467 4.235 1.165", "Ti 1.467 -4.235 -1.165", "Ti 2.934 -3.388 1.165", "Ti -2.934 3.388 -1.165", "Ti -4.401 -0.847 1.165", "Ti 0.000 -3.393 -3.487", "Ti 2.938 -1.697 3.487", "Ti -2.938 1.697 -3.487"]}, "run_times": ["r²SCAN relaxation of the perfect crystal, in the DFT code (2 atoms): 17 s on 8 vCPUs (AMD EPYC).", "r²SCAN relaxation of a fault, with single points of it and of the perfect crystal, in the DFT code (10 atoms): 127 s on 16 vCPUs (AMD EPYC).", "a search of a guest's sites and forms on the learned potential PET-MAD (120 atoms): 28 s on 16 vCPUs (AMD EPYC).", "r²SCAN runs of the wide cell without a guest, in the DFT code, 2 runs (120 atoms): 118 to 194 s each on 16 vCPUs (AMD EPYC, Intel Xeon).", "r²SCAN relaxation and single point of a guest at one site, in the DFT code, 6 runs (121 atoms): 804 to 1,200 s each on 32 vCPUs (AMD EPYC, AMD EPYC 9755, Intel Xeon).", "PBEsol search for the perfect crystal's volume, in the DFT code (2 atoms): 5 s on 8 vCPUs (AMD EPYC).", "PBEsol single points on r²SCAN's structures, in the DFT code, 2 runs (121 atoms): 669 to 699 s each on 16 vCPUs (AMD EPYC 9755, Intel Xeon Platinum 8488C).", "RPBE search for the perfect crystal's volume, in the DFT code (2 atoms): 7 s on 8 vCPUs (AMD EPYC).", "RPBE single points on r²SCAN's structures, in the DFT code, 2 runs (121 atoms): 521 to 625 s each on 16 vCPUs (Intel Xeon 6975P-C)."]}